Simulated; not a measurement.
{"property": "segregation of a dopant, solute or vacancy to a planar fault", "host": "Ge", "host_structure": "diamond-cubic", "fault": "intrinsic stacking fault on (1 1 1)", "guest": "interstitial Ar, neutral", "series": ["Interstitials at the intrinsic stacking fault on (1 1 1) in diamond-cubic Ge"], "definition": "A segregation energy is that of the cell with the guest at a site, less that with it at the reference, 11.9 Å from the fault's middle. A negative one means that the fault binds the guest. The record is for this charge alone, which needn't be the stable one.", "method": "r²SCAN in VASP 6.6.1, with plane waves and PAW, in a fixed periodic cell of 192 sites, in which the faults lie 26 Å apart and the guest 13.9 Å from its images. The learned potential PET-MAD, which knows no charge, relaxed 16 starts, in the empty spheres and bonds near the fault and far from it. r²SCAN relaxed every atom from 7 starts, among them the potential's lowest forms, shaken and without symmetry. It took the PAW files Ge and Ar, and our own optimiser moved the atoms. Any Bader charges are critic2's, on VASP's grid, and any moments are within the PAW spheres. The plane waves had a cutoff of 350 eV, with Gaussian smearing of 0.01 eV, and energies are taken to zero width. The k-mesh was 2×2×1, shifted off Γ. Each final structure was run with and without spin, unless it had closed shells and a gap of over 0.4 eV, and the lower state kept. HSE06 and PBEsol repeated the main sites as single points on r²SCAN's structures, at 350 and 350 eV. The structures were scaled by 1.004 for PBEsol, which brings the pure host to that functional's own volume. HSE06 began from r²SCAN's spin, at the one k-point (¼, ¼, ¼) and with a coarser grid for the orbitals, and its energies add r²SCAN's change from those to its own mesh and grid. There is no spin–orbit coupling, and no vibration or temperature. Neighbours are listed out to 3.00 Å, or to 1.22 times the nearest one's distance if that is more. The clean fault's and the perfect crystal's values are from smaller cells, with their own meshes and cutoffs.", "known_errors": "No segregation energy has been checked against a measurement. Wider or longer cells moved ten guests' energies by 0.003 eV (3%) on average, and at most by 0.019. A search with about three times the starts, and harder shakes, changed one of 32 cases drawn at random by over 0.01 eV: an interstitial H, by 0.08. None of those guests had a lone pair. Any checks and tests that are quoted were made in another program, our DFT code, on like cells. On 33 cases in semiconductors, the two programs' segregation energies differed on average by 0.005 eV (2%) in r²SCAN and 0.004 (2%) in HSE06, and at most by 0.04 of 1.5 eV.", "segregation_energy_on_the_lowest_site_found_in_the_fault's_own_layers_eV": {"r2SCAN": -1.436, "HSE06": -1.403, "PBEsol": -1.275}, "agreement": "The methods agree on the sign. They span 0.161, or 12% of their mean size.", "sites": [{"height_ang": -1.65, "segregation_energy_eV": {"r2SCAN": -1.436, "HSE06": -1.403, "PBEsol": -1.275}, "r2SCAN": {"neighbours_ang": "6 Ge at 2.781, 6 Ge at 3.128", "bader_charge_e": -0.2, "gap_on_a_mesh_that_misses_the_band_edges_eV": 0.87}}, {"height_ang": -4.54, "segregation_energy_eV": {"r2SCAN": 0.005}, "r2SCAN": {"neighbours_ang": "4 Ge at 2.661, 6 Ge at 2.929", "bader_charge_e": -0.2, "gap_on_a_mesh_that_misses_the_band_edges_eV": 0.84}}, {"height_ang": -11.09, "segregation_energy_eV": {"r2SCAN": 0.001}, "r2SCAN": {"neighbours_ang": "4 Ge at 2.660, 6 Ge at 2.929", "bader_charge_e": -0.2, "gap_on_a_mesh_that_misses_the_band_edges_eV": 0.86}}, {"height_ang": -11.9, "role": "the reference", "stands_at_eV": 0.0, "r2SCAN": {"neighbours_ang": "4 Ge at 2.660, 6 Ge at 2.929", "bader_charge_e": -0.2, "gap_on_a_mesh_that_misses_the_band_edges_eV": 0.86}}], "relaxation_volume_at_the_reference_from_the_cell's_pressure_r2SCAN_ang3": 29.8, "clean_fault_r2SCAN": {"energy_mJ_per_m2": 77.3, "expansion_along_the_normal_ang": 0.038, "volume_for_each_site_ang3": 22.94}, "perfect_crystal_r2SCAN": {"space_group": "Fd-3m (227)", "unstrained_cell_to_which_the_indices_refer": {"a_ang": 5.68, "b_ang": 5.68, "c_ang": 5.68, "alpha": 90.0, "beta": 90.0, "gamma": 90.0}, "bulk_modulus_at_fixed_shape_and_sites_GPa": 73, "unstrained_gap_on_its_own_denser_mesh_eV": 0.37}, "structures_r2SCAN": {"about": "The atoms are those nearest the guest, in Å from it, with z along the fault's normal.", "cell_ang": [[12.049, -6.957, 0.0], [0.0, 13.913, 0.0], [0.0, 0.0, 26.272]], "at_a_height_of_-1.65_ang": ["Ar 0.000 0.000 0.000", "Ge -2.134 1.232 -1.284", "Ge -2.138 1.235 1.278", "Ge 0.003 -2.467 -1.284", "Ge 0.003 -2.470 1.278", "Ge 2.140 1.235 1.278", "Ge 2.137 1.233 -1.284", "Ge 0.000 2.340 2.073", "Ge -2.027 -1.172 2.073", "Ge 0.000 2.340 -2.074", "Ge 2.029 -1.171 2.072", "Ge -2.027 -1.173 -2.074", "Ge 2.030 -1.172 -2.074"], "at_the_reference": ["Ar 0.000 0.000 0.000", "Ge 0.001 0.000 2.660", "Ge -2.170 1.253 -0.894", "Ge 2.170 1.253 -0.893", "Ge 0.001 -2.506 -0.894", "Ge -2.071 1.195 1.689", "Ge 0.001 -2.391 1.689", "Ge 2.072 1.195 1.690", "Ge 0.000 2.387 -1.699", "Ge 2.067 -1.194 -1.699", "Ge -2.068 -1.194 -1.700"]}, "run_times": ["r²SCAN relaxation of the perfect crystal, in VASP (2 atoms): 169 s on 16 vCPUs (AMD EPYC).", "r²SCAN relaxation of a fault, with single points of it and of the perfect crystal, in VASP (16 atoms): 243 s on 32 vCPUs (AMD EPYC).", "a search of a guest's sites and forms on the learned potential PET-MAD (192 atoms): 151 s on 16 vCPUs (AMD EPYC).", "r²SCAN runs of the wide cell without a guest, in VASP, 2 runs (192 atoms): 529 to 1,916 s each on 32 vCPUs (AMD EPYC, Intel Xeon).", "r²SCAN relaxation and single point of a guest at one site, in VASP, 7 runs (193 atoms): 1,381 to 4,451 s each on 32 vCPUs (AMD EPYC, Intel Xeon).", "HSE06 single points on r²SCAN's structures, in VASP, 2 runs (193 atoms): 2,515 to 3,758 s each on 32 vCPUs (AMD EPYC).", "PBEsol search for the perfect crystal's volume, in VASP (2 atoms): 15 s on 16 vCPUs (AMD EPYC).", "PBEsol single points on r²SCAN's structures, in VASP, 2 runs (193 atoms): 509 to 538 s each on 32 vCPUs (AMD EPYC)."]}